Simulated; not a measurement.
{"formula": "Fr2Mg2Te3", "space_group": "C2/m", "property": "band gap", "method": {"name": "HSE06, without phonons or spin–orbit coupling, but for the values that name the coupling", "program": "dft", "known_error": "In our tests on 150 semiconductors to which it gave 1 to 4 eV, HSE06 missed the measured gap by 0.3 eV on average, and was up to about 1 eV too narrow in ionic ones."}, "notes": ["The change that spin–orbit coupling makes to the gap is from HSE06 made self-consistent with it.", "In our tests on 16 gaps under 4 eV, HSE06 with the coupling was 0.2 eV narrower than measured on average, and it can be 1 eV narrower in an ionic crystal.", "Coordinates of k are in the reciprocal axes of the conventional cell.", "The remaining notes are on the crystal's structure and ground state.", "Nearly all the compounds of Fr from which the hull is built are copies of like elements' compounds, so a missing competing phase is likelier than usual."], "values": {"band_gap_eV": 2.27, "gap_type": "indirect", "valence_top_at": "zone-boundary point k = (1, 0, −0.5)", "conduction_bottom_at": "Γ", "least_direct_gap_eV": 2.33, "least_direct_gap_at": "Γ", "band_gap_with_spin_orbit_eV": 2.17, "least_direct_gap_with_spin_orbit_eV": 2.2}, "structure": {"cell": {"a": 15.327, "b": 4.669, "c": 9.595, "beta": 123.26}, "sites": [["Fr", "4i", 0.4317, 0, 0.6471], ["Mg", "4i", 0.195, 0, 0.0653], ["Te", "2a", 0, 0, 0], ["Te", "4i", 0.1891, 0, 0.7627]], "relaxed_in": "r²SCAN+rVV10", "starting_structure": "a guess, made by putting other elements into another crystal's structure, with its cell estimated from like compounds, by learned potentials and a fit to DFT's volumes"}, "ground_state": {"method": "r²SCAN+rVV10", "program": "dft", "energy_above_hull_meV_per_atom": 39, "band_gap_eV": 1.95, "band_gap_with_spin_orbit_eV": 1.87, "magnetic_order": "none"}, "run_times": {"this_property": ["HSE06 single point with band energies, 2 runs (7 atoms): 19 s (45 k-points, bands at 5 k-points) and 21 s (24 k-points, bands at 1 k-point) on 16 vCPUs (Intel Xeon).", "HSE06+SOC single point with band energies (7 atoms, 24 k-points, bands at 1 k-point): 8.3 min on 32 vCPUs (Intel Xeon).", "Together these used 4.6 vCPU-hours."]}}